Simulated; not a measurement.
{"material": "P4/mmm TiAlN₂(001) [rock salt (100)] on Pnma SrZrO₃(010)", "family": "metals on semiconductors and insulators", "design": {"substrate": "SrZrO3", "film": "TiAlN2", "fit": 1}, "method": "One abrupt interface between two stoichiometric slabs in vacuum, at 0 K, with the film strained to the substrate. Indices are on the axes of each space group's standard setting. Each crystal was relaxed beforehand in r²SCAN+rVV10 in VASP. The learned potential PET-MAD ranked its faces and endings, and with D3 chose the arrangement, and but for magnetic metals and some other magnets set the film's thinning and inner displacements and each slab's far face, which DFT holds as they are. r²SCAN+rVV10 in our DFT code (PAW, 480 eV, dipole correction) relaxed up to 6 Å on each side of the interface, and the same atoms of each slab alone, for up to three pairs of endings. The values are those of the pair with the highest work of separation less the cost of its two cuts, which is the potential's less what the bare slabs gain in DFT. Band edges are those of the unstrained bulk crystals in HSE06, plus any spin–orbit shift from r²SCAN in VASP, lined up by the atoms' potentials in each slab's middle, and followed to the interface along any field there.", "check_against_measurements": {"summary": "The barriers were compared with published measurements on 249 pairs, whatever face was measured and with a pair's two barriers related by its measured gap, and were 0.45 eV off for electrons and 0.53 for holes (root mean square), with the largest misses on wide gaps. Their differences between two substrates under one metal beat predicting none, though for electrons only narrowly without the gaps of over 5 eV, but those between two metals on one substrate didn't: they were 0.44 eV off against 0.38, though 70% of those measured at 0.2 eV or more had the right sign. The works were compared with those of 62 pairs, mostly from liquid drops on ceramics or glass and then raised by 28% (the median by which the solid metals' calculated surface energies exceed their liquids' measured surface tensions), and were 0.76 J/m² too high on average, most of all on nitrides, SiC and diamond, and their differences were worse than predicting none (1.04 against 0.54 J/m²). The dipole is unchecked. Where two metals' barriers were calculated to differ by 0.65 eV or more, the measured difference was typically a third of that, so a ranking of metals is the calculation's, and may not hold in real contacts. The 25 electron barriers that were calculated at 0.6 eV or less, with 1.5 eV or more for holes, were 0.5 eV too low on average. About a fifth of the library was added after this comparison: most of its magnets, ordered alloys and semimetals, every crystal of over 24 atoms, and those with Pr, Nd or a noble gas. Eleven electron barriers with those metals, seven of them Cr's, were then 0.77 eV off, or 0.43 without Cr on BN, which was 2.2 eV too low. Three more were stopped unfinished.", "properties": {"electron barrier": {"bar": "missed, with an error in a change of substrate of 0.63 eV, against a bar of 0.40 and 1.31 for predicting no change", "least_change_taken_as_resolved": "0.65 eV"}, "hole barrier": {"bar": "missed, with an error in a change of substrate of 0.80 eV, against a bar of 0.40 and 1.71 for predicting no change", "least_change_taken_as_resolved": "0.8 eV"}}, "failed": {"a barrier's change between two metals on one substrate": "an error of 0.44 eV, against a bar of 0.40 and 0.38 for predicting no change", "work of separation": "an error in a change of 1.04 J/m², against a bar of 0.45 and 0.54 for predicting no change"}}, "known_limit": "Against measurements of liquid metals on crystals with a gap, this method's works of separation did worse than predicting no change. They are those of ideal, clean faces, and can be many times the measured ones, above all on diamond, SiC and nitrides.", "warnings": ["Under this face, TiAlN₂'s ordered cell has planes with unlike shares of Al and Ti, where a random alloy's are alike. So its bare levels and the values belong to this ordering and ending, and needn't be the alloy's.", "TiAlN₂ is a small ordered cell, which stands for a crystal whose mixed atoms are usually disordered.", "Nothing tests how far the two crystals would react in time, or whether this interface could be grown. Other faces, endings or oxygen contents can give very different values."], "substrate": {"formula": "SrZrO3", "space_group": "Pnma", "lattice_lengths_A": [5.826, 8.203, 5.782], "face": "(010)", "cells_in_the_ending": 1, "outer_planes_before_relaxing": "O₂, Zr₂ at 0.3 Å, O₂ at 0.6 Å, Sr₂O₂ at 2.4 Å", "on_the_relaxed_bare_face": "each element's outermost atom lies at a depth of 0.0 Å for O, 0.3 Å for Zr and 2.1 Å for Sr", "hse06_gap_eV": 5.3, "r2scan_rvv10_gap_without_spin_orbit_coupling_eV": 4.28, "spin_orbit_coupling_included": true, "bare_ionisation_energy_eV": 6.74, "bare_electron_affinity_eV": 1.43}, "film": {"formula": "TiAlN2", "space_group": "P4/mmm", "lattice_lengths_A": [2.923, 2.923, 4.207], "face": "(001)", "cells_in_the_ending": 1, "outer_planes_before_relaxing": "TiN, AlN at 2.1 Å", "on_the_relaxed_bare_face": "each element's outermost atom lies at a depth of 0.0 Å for N, 0.1 Å for Ti and 2.1 Å for Al", "note": "The lattice lengths are the unstrained crystal's, and the bare levels the strained film's.", "bare_work_function_eV": 1.64}, "fit": "4 cells of TiAlN₂(001) on 1 of SrZrO₃(010), with [010] along [001], in 33.7 Å² and 98 atoms; the film is strained by −0.4% and −1.1% in the plane and +0.9% along its normal", "values": {"electron_barrier_eV": 1.27, "hole_barrier_eV": 4.04, "work_of_separation_J_per_m2": 2.84, "shortest_distance_across_A": 2.05, "interface_dipole_eV": -1.07}, "standard_errors": {"work_of_separation_J_per_m2": 0.21, "electron_barrier_eV": 0.51, "hole_barrier_eV": 0.51, "interface_dipole_eV": 0.97, "shortest_distance_across_A": 0.08}, "definitions": {"electron_barrier_eV": "The substrate's conduction edge less the Fermi level.", "hole_barrier_eV": "The Fermi level less the substrate's valence edge.", "work_of_separation_J_per_m2": "The energy to part the interface into two relaxed slabs, with the film still strained.", "shortest_distance_across_A": "The shortest distance between an atom of the substrate and one of the film.", "interface_dipole_eV": "How far joining raises the film's levels against the substrate's, from where a common vacuum level puts them.", "standard_errors": "Rough allowances for tied endings, a field in a slab, charge in r²SCAN's bands or a semimetal's gap on the k-mesh. They aren't statistical, and leave out the method's own error."}, "search": ["the learned potential PET-MAD, with D3's dispersion, relaxed 32 placings of 4 pairs of endings, and has a work of separation of 2.63 J/m² for this one", "SrZrO₃ ends, before relaxing and in one cell of its face, in O₂, Zr₂ at 0.3 Å, O₂ at 0.6 Å, Sr₂O₂ at 2.4 Å", "TiAlN₂ ends, before relaxing and in one cell of its face, in TiN, AlN at 2.1 Å", "TiAlN₂'s indices are on its ordered cell's axes, and its (001) is the (100) face of its parent rock salt"], "other_endings": ["in the same DFT with TiAlN₂ ending in AlN, TiN at 2.1 Å, which ranks 0.43 J/m² behind: electron barrier 0.25 eV, hole barrier 5.06 eV, dipole +0.87 eV and work of separation 2.42 J/m², with a bare work function of 2.55 eV for TiAlN₂ and Al–O nearest across (its joined cell's furthest atom, of O, moved 0.48 Å; less sure, for charge in r²SCAN's own bands)", "in the same DFT with SrZrO₃ ending in Sr₂O₂, O₂ at 1.7 Å, Zr₂ at 2.1 Å, O₂ at 2.4 Å and TiAlN₂ ending in AlN, TiN at 2.1 Å, which ranks 1.41 J/m² behind: electron barrier 0.14 eV, hole barrier 5.16 eV, dipole +2.43 eV and work of separation 1.44 J/m², with a bare ionisation energy of 5.28 eV for SrZrO₃, a bare work function of 2.55 eV for TiAlN₂ and Al–O nearest across (its joined cell's furthest atom, of Al, moved 0.50 Å; less sure, for charge in r²SCAN's own bands)", "another pair of endings ties with the first, in this ranking or in the potential's alone, so its values could have come first"], "bonding": "shortest distance across 2.05 Å (Ti–O, the film's atom first); contacts within 1.17 times their covalent radii and 0.7 Å of both atoms' shortest: Ti–O 11.9 per nm² at 2.05–2.22 Å, N–Zr 5.9 per nm² at 2.28 Å", "structure": {"cell_A": [[5.782, 0.0, 0.0], [0.0, 5.826, 0.0], [0.0, 0.0, 44.8]], "symbols": "Sr Sr O O O O Zr Zr O O Sr Sr O O O O Zr Zr O O Sr Sr O O O O Zr Zr O O Sr Sr O O O O Zr Zr O O Sr Sr O O O O Zr Zr O O Al N Ti N Al N Ti N Al N Ti N Al N Ti N Al N Ti N Al N Ti N Al N Ti N Al N Ti N Al N Ti N Al N Ti N Al N Ti N Al N Ti N", "substrate_atoms": 50, "positions_from_the_learned_potential_A": [[3.01, 0.24, 6.96], [5.67, 3.15, 6.96], [3.27, 2.74, 6.82], [5.4, 5.65, 6.82], [1.16, 1.74, 8.56], [1.73, 4.65, 8.56], [0.01, 0.02, 8.82], [2.88, 2.93, 8.82], [4.62, 4.08, 9.12], [4.06, 1.17, 9.12], [2.91, 5.64, 10.93], [5.76, 2.73, 10.93], [2.48, 3.03, 10.91], [0.41, 0.12, 10.91], [4.12, 1.24, 12.64], [4.55, 4.15, 12.64], [2.89, 2.91, 12.95], [0.0, 0.0, 12.95], [1.66, 4.59, 13.26], [1.23, 1.67, 13.26], [2.86, 0.18, 15.0], [0.04, 3.09, 15.0], [3.31, 2.81, 15.0], [5.36, 5.72, 15.0], [1.23, 1.67, 16.74], [1.66, 4.59, 16.74], [0.0, 0.0, 17.05], [2.89, 2.91, 17.05], [4.55, 4.15, 17.37], [4.12, 1.24, 17.37], [2.93, 5.65, 19.1], [5.75, 2.74, 19.1], [2.47, 3.02, 19.1], [0.42, 0.11, 19.1], [4.08, 1.2, 20.89], [4.59, 4.12, 20.89], [2.87, 2.9, 21.14], [0.02, 5.81, 21.14], [1.72, 4.64, 21.45], [1.17, 1.73, 21.45], [2.91, 0.13, 23.27], [5.76, 3.04, 23.26], [3.21, 2.82, 23.19], [5.46, 5.74, 23.19], [1.44, 1.48, 25.16], [1.45, 4.4, 25.15], [5.77, 0.03, 25.23], [2.9, 2.94, 25.23], [4.34, 4.39, 25.34], [4.33, 1.48, 25.34], [2.89, 2.94, 37.9], [4.33, 1.48, 37.98], [4.34, 1.48, 35.81], [2.89, 2.94, 35.81], [2.89, 2.94, 33.72], [4.34, 1.48, 33.72], [4.34, 1.48, 31.62], [2.89, 2.94, 31.65], [2.89, 2.94, 29.51], [4.34, 1.49, 29.56], [4.33, 1.48, 27.4], [2.89, 2.94, 27.52], [0.0, 2.94, 37.9], [1.44, 1.48, 37.98], [1.45, 1.48, 35.81], [0.0, 2.94, 35.81], [0.0, 2.94, 33.72], [1.45, 1.48, 33.72], [1.45, 1.48, 31.62], [0.0, 2.94, 31.65], [0.01, 2.94, 29.52], [1.44, 1.48, 29.56], [1.44, 1.48, 27.38], [0.01, 2.94, 27.56], [2.89, 0.03, 37.9], [4.33, 4.4, 37.98], [4.34, 4.4, 35.81], [2.89, 0.03, 35.81], [2.89, 0.03, 33.72], [4.34, 4.4, 33.72], [4.34, 4.4, 31.62], [2.89, 0.03, 31.65], [2.89, 0.03, 29.52], [4.34, 4.4, 29.56], [4.34, 4.4, 27.4], [2.88, 0.03, 27.56], [0.0, 0.03, 37.9], [1.44, 4.4, 37.98], [1.45, 4.4, 35.81], [0.0, 0.03, 35.81], [0.0, 0.03, 33.72], [1.45, 4.4, 33.72], [1.45, 4.4, 31.62], [0.0, 0.03, 31.65], [0.01, 0.03, 29.51], [1.44, 4.4, 29.56], [1.44, 4.4, 27.38], [5.78, 0.03, 27.52]], "relaxed_positions_A": [[3.01, 0.24, 6.96], [5.67, 3.15, 6.96], [3.27, 2.74, 6.82], [5.4, 5.65, 6.82], [1.16, 1.74, 8.56], [1.73, 4.65, 8.56], [0.01, 0.02, 8.82], [2.88, 2.93, 8.82], [4.62, 4.08, 9.12], [4.06, 1.17, 9.12], [2.91, 5.64, 10.93], [5.76, 2.73, 10.93], [2.48, 3.03, 10.91], [0.41, 0.12, 10.91], [4.12, 1.24, 12.64], [4.55, 4.15, 12.64], [2.89, 2.91, 12.95], [0.0, 0.0, 12.95], [1.66, 4.59, 13.26], [1.23, 1.67, 13.26], [2.86, 0.18, 15.0], [0.04, 3.09, 15.0], [3.31, 2.81, 15.0], [5.36, 5.72, 15.0], [1.23, 1.67, 16.74], [1.66, 4.59, 16.74], [0.0, 0.0, 17.05], [2.89, 2.91, 17.05], [4.55, 4.15, 17.37], [4.12, 1.24, 17.37], [2.93, 5.65, 19.1], [5.75, 2.74, 19.1], [2.47, 3.02, 19.1], [0.42, 0.11, 19.1], [4.09, 1.21, 20.88], [4.58, 4.13, 20.88], [2.87, 2.9, 21.15], [0.02, 5.82, 21.15], [1.72, 4.65, 21.44], [1.17, 1.74, 21.44], [2.91, 0.11, 23.26], [5.76, 3.02, 23.26], [3.21, 2.85, 23.19], [5.46, 5.76, 23.19], [1.44, 1.48, 25.17], [1.45, 4.4, 25.17], [5.78, 0.03, 25.25], [2.9, 2.94, 25.25], [4.34, 4.39, 25.36], [4.34, 1.48, 25.36], [2.89, 2.94, 37.97], [4.33, 1.48, 38.05], [4.34, 1.48, 35.88], [2.89, 2.94, 35.88], [2.89, 2.94, 33.79], [4.34, 1.48, 33.79], [4.34, 1.48, 31.68], [2.89, 2.94, 31.71], [2.89, 2.94, 29.53], [4.34, 1.48, 29.6], [4.34, 1.48, 27.41], [2.9, 2.94, 27.53], [-0.0, 2.94, 37.97], [1.44, 1.48, 38.05], [1.45, 1.48, 35.88], [-0.0, 2.94, 35.88], [-0.0, 2.94, 33.79], [1.45, 1.48, 33.79], [1.45, 1.48, 31.68], [0.0, 2.94, 31.7], [0.0, 2.94, 29.55], [1.45, 1.48, 29.59], [1.45, 1.48, 27.39], [0.01, 2.94, 27.59], [2.89, 0.03, 37.97], [4.33, 4.4, 38.05], [4.34, 4.4, 35.88], [2.89, 0.03, 35.88], [2.89, 0.03, 33.79], [4.34, 4.4, 33.79], [4.34, 4.4, 31.68], [2.89, 0.03, 31.7], [2.89, 0.03, 29.55], [4.34, 4.4, 29.6], [4.34, 4.39, 27.41], [2.89, 0.03, 27.59], [-0.0, 0.03, 37.97], [1.44, 4.4, 38.05], [1.45, 4.4, 35.88], [-0.0, 0.03, 35.88], [-0.0, 0.03, 33.79], [1.45, 4.4, 33.79], [1.45, 4.4, 31.68], [-0.0, 0.03, 31.71], [0.0, 0.03, 29.53], [1.45, 4.4, 29.59], [1.45, 4.4, 27.39], [5.78, 0.03, 27.53]], "largest_force_eV_per_A": 0.005}, "run_times": ["structure search with the learned potential PET-MAD and D3 (98 atoms): 197 s on 16 vCPUs (AMD EPYC).", "r²SCAN+rVV10 potentials and edges of a bulk crystal in our DFT code (20 atoms): 7 s on 16 vCPUs (AMD EPYC).", "HSE06 band edges of a bulk crystal in our DFT code (20 atoms): 8 s on 60 vCPUs (AMD EPYC).", "r²SCAN+rVV10 relaxation of a slab in our DFT code, 6 runs (48 to 98 atoms): 36 to 460 s each on 16 vCPUs (AMD EPYC, Intel Xeon).", "r²SCAN+rVV10 single point of a slab in our DFT code, 6 runs (48 to 98 atoms): 38 to 257 s each on 16 vCPUs (AMD EPYC, Intel Xeon).", "r²SCAN+rVV10 relaxation of a slab in our DFT code (98 atoms): 2,786 s on 16 vCPUs (Intel Xeon).", "r²SCAN+rVV10 single point of a slab in our DFT code (98 atoms): 1,194 s on 16 vCPUs (Intel Xeon)."]}